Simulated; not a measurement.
{"series": "Reactions of Co(acac)2 in the gas: exchange at Co–acac", "what_changes": "the other molecule", "about": "These values are gathered from the members' own records, and the series may have further members that aren't given here. A pair of members is compared in the methods that have both. The methods disagree on it if two put it in opposite orders, each by more than any stated margin, and it's otherwise too close to tell if one is within that margin. Signs are counted likewise. A percentage is null where the mean size is within the margin. Agreement between methods doesn't show that they're right.", "quantities": [{"quantity": "the reaction's enthalpy at 298 K, in kJ/mol", "methods_and_checks": ["Single points in def2-TZVPD in PySCF, on ωB97X-D3(BJ) structures (or in a few cases ωB97X-V's) that the learned potential OrbMol-v2 proposed, with harmonic thermal terms. Each is one reaction of free molecules in the gas, which was listed by rule, and the pair may react faster in another way. Against measurements on small molecules, ωB97M-V missed three of our five marks. Its reaction enthalpies are off by 7 kJ/mol on average (8%) in 27 cases with no transition metal, which passed, and by 20 (24%) in 14 with one, which missed. Its 16 rates of abstraction are off threefold on average, which passed. Its 12 other rates are off twentyfold, and their changes between like cases by 106%, which missed. The worst are its only two of transition metals: Ti(NMe2)4 with NH3 is ten million times too slow, for no known reason, and Fe(CO)4 with H2, which changes spin, 20,000 times too fast. Its 20 activation energies are off by 7 kJ/mol (42%), which missed. In that order CCSD(T), which lacks that Ti case, is off by 6%, 16%, elevenfold, eightfold and 21%. Four more cases have no calculated rate. Nearly all the rates are of silanes and germanes, and none is of Mo, W, Ru, Rh or Ir, nor of an exchange between centres, a silylation, an addition to an oxo or a transfer of O."], "members": [{"member": "Co(acac)2 + (CH3)2NNH2 → Co(CH3N(CH3)NH)(acac) + Hacac (acac is acetylacetonate, C5H7O2) (Co(acac)2 as a quartet) (Co(CH3N(CH3)NH)(acac) as a quartet)", "note": "Its own record has doubts.", "ωB97M-V": 132.6, "PW6B95-D3(BJ)": 132.2, "PBE0-D3(BJ)": 128.9, "r²SCAN-D4": 121.2}, {"member": "Co(acac)2 + (CH3)3CNH2 → Co((CH3)3CNH)(acac) + Hacac (acac is acetylacetonate, C5H7O2) (Co(acac)2 as a quartet) (Co((CH3)3CNH)(acac) as a quartet)", "ωB97M-V": 151.3, "PW6B95-D3(BJ)": 147.3, "PBE0-D3(BJ)": 141.6, "r²SCAN-D4": 137.1}, {"member": "Co(acac)2 + Al(C2H5)3 → Co(C2H5)(acac) + Al(C2H5)2(acac) (acac is acetylacetonate, C5H7O2) (Co(acac)2 as a quartet) (Co(C2H5)(acac) as a quartet)", "ωB97M-V": -52.7, "PW6B95-D3(BJ)": -54.9, "PBE0-D3(BJ)": -53.1, "r²SCAN-D4": -61.8}, {"member": "Co(acac)2 + Al(CH3)2Cl → Co(acac)Cl + Al(acac)(CH3)2 (acac is acetylacetonate, C5H7O2) (Co(acac)2 as a quartet) (Co(acac)Cl as a quartet)", "ωB97M-V": -58.5, "PW6B95-D3(BJ)": -58.4, "PBE0-D3(BJ)": -55.8, "r²SCAN-D4": -60.3}, {"member": "Co(acac)2 + Al(CH3)3 → Co(acac)(CH3) + Al(acac)(CH3)2 (acac is acetylacetonate, C5H7O2) (Co(acac)2 as a quartet) (Co(acac)(CH3) as a quartet)", "ωB97M-V": -48.2, "PW6B95-D3(BJ)": -50.3, "PBE0-D3(BJ)": -47.8, "r²SCAN-D4": -52.8}, {"member": "Co(acac)2 + AlCl3 → Co(acac)Cl + Al(acac)Cl2 (acac is acetylacetonate, C5H7O2) (Co(acac)2 as a quartet) (Co(acac)Cl as a quartet)", "ωB97M-V": -101.8, "PW6B95-D3(BJ)": -101.7, "PBE0-D3(BJ)": -100.1, "r²SCAN-D4": -103.3}, {"member": "Co(acac)2 + AlH(CH3)2 → CoH(acac) + Al(acac)(CH3)2 (acac is acetylacetonate, C5H7O2) (Co(acac)2 as a quartet) (CoH(acac) as a quartet)", "note": "Its own record has doubts.", "ωB97M-V": -70.1, "PW6B95-D3(BJ)": -69.1, "PBE0-D3(BJ)": -68.2, "r²SCAN-D4": -72.7}, {"member": "Co(acac)2 + AlH3 → CoH(acac) + AlH2(acac) (acac is acetylacetonate, C5H7O2) (Co(acac)2 as a quartet) (CoH(acac) as a quartet)", "note": "Its own record has doubts.", "ωB97M-V": -69.1, "PW6B95-D3(BJ)": -69.9, "PBE0-D3(BJ)": -68.9, "r²SCAN-D4": -73.4}, {"member": "Co(acac)2 + AlI3 → Co(acac)I + Al(acac)I2 (acac is acetylacetonate, C5H7O2) (Co(acac)2 as a quartet) (Co(acac)I as a quartet)", "ωB97M-V": -121.2, "PW6B95-D3(BJ)": -115.5, "PBE0-D3(BJ)": -113.7, "r²SCAN-D4": -120.5}, {"member": "Co(acac)2 + BCl3 → Co(acac)Cl + BCl2OC(CH3)(CHC(CH3)(O)) (acac is acetylacetonate, C5H7O2) (Co(acac)2 as a quartet) (Co(acac)Cl as a quartet)", "note": "Its own record has doubts.", "ωB97M-V": -62.7, "PW6B95-D3(BJ)": -57.3, "PBE0-D3(BJ)": -59.3, "r²SCAN-D4": -56.7}, {"member": "Co(acac)2 + BH3 → CoH(acac) + BH2OC(CH3)(CHC(CH3)(O)) (acac is acetylacetonate, C5H7O2) (Co(acac)2 as a quartet) (CoH(acac) as a quartet)", "ωB97M-V": 12.5, "PW6B95-D3(BJ)": 8.4, "PBE0-D3(BJ)": 5.8, "r²SCAN-D4": 11.4}, {"member": "Co(acac)2 + CH3CH(CH3)OH → Co(CH3CH(CH3)O)(acac) + Hacac (acac is acetylacetonate, C5H7O2) (Co(acac)2 as a quartet) (Co(CH3CH(CH3)O)(acac) as a quartet)", "ωB97M-V": 118.0, "PW6B95-D3(BJ)": 117.2, "PBE0-D3(BJ)": 113.1, "r²SCAN-D4": 106.1}, {"member": "Co(acac)2 + CH3OH → Co(CH3O)(acac) + Hacac (acac is acetylacetonate, C5H7O2) (Co(acac)2 as a quartet) (Co(CH3O)(acac) as a quartet)", "ωB97M-V": 122.2, "PW6B95-D3(BJ)": 120.6, "PBE0-D3(BJ)": 116.9, "r²SCAN-D4": 109.1}, {"member": "Co(acac)2 + H2O2 → Co(acac)(OOH) + Hacac (acac is acetylacetonate, C5H7O2) (Co(acac)2 as a quartet) (Co(acac)(OOH) as a quartet)", "ωB97M-V": 102.0, "PW6B95-D3(BJ)": 100.6, "PBE0-D3(BJ)": 100.2, "r²SCAN-D4": 87.7}, {"member": "Co(acac)2 + HCOOH → Co(HCOO)(acac) + Hacac (acac is acetylacetonate, C5H7O2) (Co(acac)2 as a quartet) (Co(HCOO)(acac) as a quartet)", "note": "Its own record has doubts.", "ωB97M-V": 35.3, "PW6B95-D3(BJ)": 36.1, "PBE0-D3(BJ)": 36.0, "r²SCAN-D4": 39.0}, {"member": "Co(acac)2 + HCl → Co(acac)Cl + Hacac (acac is acetylacetonate, C5H7O2) (Co(acac)2 as a quartet) (Co(acac)Cl as a quartet)", "ωB97M-V": 34.3, "PW6B95-D3(BJ)": 34.6, "PBE0-D3(BJ)": 29.6, "r²SCAN-D4": 32.2}, {"member": "Co(acac)2 + HI → Co(acac)I + Hacac (acac is acetylacetonate, C5H7O2) (Co(acac)2 as a quartet) (Co(acac)I as a quartet)", "note": "Its own record has doubts.", "ωB97M-V": 18.7, "PW6B95-D3(BJ)": 17.3, "PBE0-D3(BJ)": 10.9, "r²SCAN-D4": 16.0}, {"member": "Co(acac)2 + HN(CH3)2 → Co(N(CH3)2)(acac) + Hacac (acac is acetylacetonate, C5H7O2) (Co(acac)2 as a quartet) (Co(N(CH3)2)(acac) as a quartet)", "ωB97M-V": 157.2, "PW6B95-D3(BJ)": 151.7, "PBE0-D3(BJ)": 144.3, "r²SCAN-D4": 137.4}, {"member": "Co(acac)2 + N2H4 → Co(NH2NH)(acac) + Hacac (acac is acetylacetonate, C5H7O2) (Co(acac)2 as a quartet) (Co(NH2NH)(acac) as a quartet)", "note": "Its own record has doubts.", "ωB97M-V": 139.4, "PW6B95-D3(BJ)": 138.5, "PBE0-D3(BJ)": 135.4, "r²SCAN-D4": 128.6}, {"member": "Co(acac)2 + Si2H6 → Co(SiH3)(acac) + SiH3OC(CH3)(CHC(CH3)(O)) (acac is acetylacetonate, C5H7O2) (Co(acac)2 as a quartet) (Co(SiH3)(acac) as a quartet)", "ωB97M-V": 126.8, "PW6B95-D3(BJ)": 131.5, "PBE0-D3(BJ)": 137.1, "r²SCAN-D4": 135.6}, {"member": "Co(acac)2 + Si2H6 → CoH(acac) + CH3C(O)CHC(CH3)OSiH2SiH3 (acac is acetylacetonate, C5H7O2) (Co(acac)2 as a quartet) (CoH(acac) as a quartet)", "ωB97M-V": 152.0, "PW6B95-D3(BJ)": 155.6, "PBE0-D3(BJ)": 159.3, "r²SCAN-D4": 163.6}, {"member": "Co(acac)2 + SiCl4 → Co(acac)Cl + SiCl3OC(CH3)(CHC(CH3)(O)) (acac is acetylacetonate, C5H7O2) (Co(acac)2 as a quartet) (Co(acac)Cl as a quartet)", "ωB97M-V": 52.9, "PW6B95-D3(BJ)": 53.5, "PBE0-D3(BJ)": 57.5, "r²SCAN-D4": 56.5}, {"member": "Co(acac)2 + SiH(CH3)3 → CoH(acac) + Si(CH3)3(OC(CH3)(CHC(CH3)(O))) (acac is acetylacetonate, C5H7O2) (Co(acac)2 as a quartet) (CoH(acac) as a quartet)", "ωB97M-V": 133.9, "PW6B95-D3(BJ)": 139.1, "PBE0-D3(BJ)": 139.7, "r²SCAN-D4": 143.7}, {"member": "Co(acac)2 + SiH2Cl2 → Co(SiHCl2)(acac) + Hacac (acac is acetylacetonate, C5H7O2) (Co(acac)2 as a quartet) (Co(SiHCl2)(acac) as a quartet)", "ωB97M-V": 164.7, "PW6B95-D3(BJ)": 160.9, "PBE0-D3(BJ)": 148.4, "r²SCAN-D4": 153.9}, {"member": "Co(acac)2 + SiH2Cl2 → Co(acac)Cl + SiH2ClOC(CH3)(CHC(CH3)(O)) (acac is acetylacetonate, C5H7O2) (Co(acac)2 as a quartet) (Co(acac)Cl as a quartet)", "ωB97M-V": 47.8, "PW6B95-D3(BJ)": 48.1, "PBE0-D3(BJ)": 51.9, "r²SCAN-D4": 51.5}, {"member": "Co(acac)2 + SiH2Cl2 → CoH(acac) + SiHCl2OC(CH3)(CHC(CH3)(O)) (acac is acetylacetonate, C5H7O2) (Co(acac)2 as a quartet) (CoH(acac) as a quartet)", "ωB97M-V": 111.5, "PW6B95-D3(BJ)": 114.9, "PBE0-D3(BJ)": 116.5, "r²SCAN-D4": 117.5}, {"member": "Co(acac)2 + SiH2I2 → Co(acac)I + SiH2IOC(CH3)(CHC(CH3)(O)) (acac is acetylacetonate, C5H7O2) (Co(acac)2 as a quartet) (Co(acac)I as a quartet)", "ωB97M-V": 15.7, "PW6B95-D3(BJ)": 18.6, "PBE0-D3(BJ)": 22.7, "r²SCAN-D4": 19.0}, {"member": "Co(acac)2 + SiH3N(CH3)2 → Co(N(CH3)2)(acac) + SiH3OC(CH3)(CHC(CH3)(O)) (acac is acetylacetonate, C5H7O2) (Co(acac)2 as a quartet) (Co(N(CH3)2)(acac) as a quartet)", "note": "Its own record has doubts.", "ωB97M-V": 161.7, "PW6B95-D3(BJ)": 154.9, "PBE0-D3(BJ)": 157.2, "r²SCAN-D4": 148.8}, {"member": "Co(acac)2 + SiH4 → Co(SiH3)(acac) + Hacac (acac is acetylacetonate, C5H7O2) (Co(acac)2 as a quartet) (Co(SiH3)(acac) as a quartet)", "ωB97M-V": 175.6, "PW6B95-D3(BJ)": 173.1, "PBE0-D3(BJ)": 160.1, "r²SCAN-D4": 167.4}, {"member": "Co(acac)2 + SiHCl3 → Co(SiCl3)(acac) + Hacac (acac is acetylacetonate, C5H7O2) (Co(acac)2 as a quartet) (Co(SiCl3)(acac) as a quartet)", "ωB97M-V": 153.4, "PW6B95-D3(BJ)": 149.1, "PBE0-D3(BJ)": 137.4, "r²SCAN-D4": 144.1}, {"member": "Co(acac)2 + TiCl4 → Co(acac)Cl + Ti(acac)Cl3 (acac is acetylacetonate, C5H7O2) (Co(acac)2 as a quartet) (Co(acac)Cl as a quartet)", "ωB97M-V": 5.7, "PW6B95-D3(BJ)": 6.9, "PBE0-D3(BJ)": 8.3, "r²SCAN-D4": 6.8}, {"member": "Co(acac)2 + Zn(C2H5)2 → Co(C2H5)(acac) + Zn(C2H5)(acac) (acac is acetylacetonate, C5H7O2) (Co(acac)2 as a quartet) (Co(C2H5)(acac) as a quartet)", "note": "Its own record has doubts.", "ωB97M-V": 68.3, "PW6B95-D3(BJ)": 67.0, "PBE0-D3(BJ)": 65.7, "r²SCAN-D4": 60.7}], "agreement": {"margin": 4.0, "all methods": {"on_each_member's_sign": {"agree": 32, "disagree": 0}, "on_each_pair's_order": {"agree": 458, "disagree": 14, "too_close_to_tell": 24}}, "PW6B95-D3(BJ) against ωB97M-V": {"on_each_member's_sign": {"agree": 32, "disagree": 0}, "on_each_pair's_order": {"agree": 475, "disagree": 0, "too_close_to_tell": 21}, "mean_difference": -0.269, "mean_absolute_difference_as_percent_of_the_mean_size": 2.7, "mean_absolute_difference_in_changes_between_members_as_percent_of_their_mean_size": 3.5}, "PBE0-D3(BJ) against ωB97M-V": {"on_each_member's_sign": {"agree": 32, "disagree": 0}, "on_each_pair's_order": {"agree": 465, "disagree": 4, "too_close_to_tell": 27}, "mean_difference": -1.61, "mean_absolute_difference_as_percent_of_the_mean_size": 6.1, "mean_absolute_difference_in_changes_between_members_as_percent_of_their_mean_size": 7.7}, "r²SCAN-D4 against ωB97M-V": {"on_each_member's_sign": {"agree": 32, "disagree": 0}, "on_each_pair's_order": {"agree": 465, "disagree": 11, "too_close_to_tell": 20}, "mean_difference": -3.62, "mean_absolute_difference_as_percent_of_the_mean_size": 7.8, "mean_absolute_difference_in_changes_between_members_as_percent_of_their_mean_size": 8.9}}}, {"quantity": "the enthalpy of the fastest path's highest saddle over the free reactants at 298 K, in kJ/mol", "methods_and_checks": ["Single points in def2-TZVPD in PySCF, on ωB97X-D3(BJ) structures (or in a few cases ωB97X-V's) that the learned potential OrbMol-v2 proposed, with harmonic thermal terms. Each is one reaction of free molecules in the gas, which was listed by rule, and the pair may react faster in another way. Against measurements on small molecules, ωB97M-V missed three of our five marks. Its reaction enthalpies are off by 7 kJ/mol on average (8%) in 27 cases with no transition metal, which passed, and by 20 (24%) in 14 with one, which missed. Its 16 rates of abstraction are off threefold on average, which passed. Its 12 other rates are off twentyfold, and their changes between like cases by 106%, which missed. The worst are its only two of transition metals: Ti(NMe2)4 with NH3 is ten million times too slow, for no known reason, and Fe(CO)4 with H2, which changes spin, 20,000 times too fast. Its 20 activation energies are off by 7 kJ/mol (42%), which missed. In that order CCSD(T), which lacks that Ti case, is off by 6%, 16%, elevenfold, eightfold and 21%. Four more cases have no calculated rate. Nearly all the rates are of silanes and germanes, and none is of Mo, W, Ru, Rh or Ir, nor of an exchange between centres, a silylation, an addition to an oxo or a transfer of O."], "members": [{"member": "Co(acac)2 + AlH(CH3)2 → CoH(acac) + Al(acac)(CH3)2 (acac is acetylacetonate, C5H7O2) (Co(acac)2 as a quartet) (CoH(acac) as a quartet)", "note": "Its own record has doubts.", "ωB97M-V": -85.7, "PW6B95-D3(BJ)": -86.8, "PBE0-D3(BJ)": -80.7, "r²SCAN-D4": -84.3}, {"member": "Co(acac)2 + BCl3 → Co(acac)Cl + BCl2OC(CH3)(CHC(CH3)(O)) (acac is acetylacetonate, C5H7O2) (Co(acac)2 as a quartet) (Co(acac)Cl as a quartet)", "note": "Its own record has doubts.", "ωB97M-V": -30.6, "PW6B95-D3(BJ)": -26.8, "PBE0-D3(BJ)": -24.6, "r²SCAN-D4": -26.1}, {"member": "Co(acac)2 + BH3 → CoH(acac) + BH2OC(CH3)(CHC(CH3)(O)) (acac is acetylacetonate, C5H7O2) (Co(acac)2 as a quartet) (CoH(acac) as a quartet)", "ωB97M-V": 23.0, "PW6B95-D3(BJ)": 14.2, "PBE0-D3(BJ)": 6.2, "r²SCAN-D4": 6.1}, {"member": "Co(acac)2 + HCOOH → Co(HCOO)(acac) + Hacac (acac is acetylacetonate, C5H7O2) (Co(acac)2 as a quartet) (Co(HCOO)(acac) as a quartet)", "note": "Its own record has doubts.", "ωB97M-V": -11.2, "PW6B95-D3(BJ)": -7.7, "PBE0-D3(BJ)": -9.5, "r²SCAN-D4": -10.9}, {"member": "Co(acac)2 + HCl → Co(acac)Cl + Hacac (acac is acetylacetonate, C5H7O2) (Co(acac)2 as a quartet) (Co(acac)Cl as a quartet)", "ωB97M-V": 4.6, "PW6B95-D3(BJ)": 5.7, "PBE0-D3(BJ)": -0.4, "r²SCAN-D4": -2.3}, {"member": "Co(acac)2 + HI → Co(acac)I + Hacac (acac is acetylacetonate, C5H7O2) (Co(acac)2 as a quartet) (Co(acac)I as a quartet)", "note": "Its own record has doubts.", "ωB97M-V": -7.2, "PW6B95-D3(BJ)": -4.4, "PBE0-D3(BJ)": -15.5, "r²SCAN-D4": -15.0}, {"member": "Co(acac)2 + Si2H6 → Co(SiH3)(acac) + SiH3OC(CH3)(CHC(CH3)(O)) (acac is acetylacetonate, C5H7O2) (Co(acac)2 as a quartet) (Co(SiH3)(acac) as a quartet)", "ωB97M-V": 107.9, "PW6B95-D3(BJ)": 105.2, "PBE0-D3(BJ)": 112.0, "r²SCAN-D4": 97.6}, {"member": "Co(acac)2 + Si2H6 → CoH(acac) + CH3C(O)CHC(CH3)OSiH2SiH3 (acac is acetylacetonate, C5H7O2) (Co(acac)2 as a quartet) (CoH(acac) as a quartet)", "ωB97M-V": 73.9, "PW6B95-D3(BJ)": 69.6, "PBE0-D3(BJ)": 72.6, "r²SCAN-D4": 68.3}, {"member": "Co(acac)2 + SiCl4 → Co(acac)Cl + SiCl3OC(CH3)(CHC(CH3)(O)) (acac is acetylacetonate, C5H7O2) (Co(acac)2 as a quartet) (Co(acac)Cl as a quartet)", "ωB97M-V": 24.2, "PW6B95-D3(BJ)": 27.1, "PBE0-D3(BJ)": 31.8, "r²SCAN-D4": 32.6}, {"member": "Co(acac)2 + SiH(CH3)3 → CoH(acac) + Si(CH3)3(OC(CH3)(CHC(CH3)(O))) (acac is acetylacetonate, C5H7O2) (Co(acac)2 as a quartet) (CoH(acac) as a quartet)", "ωB97M-V": 84.6, "PW6B95-D3(BJ)": 85.8, "PBE0-D3(BJ)": 90.0, "r²SCAN-D4": 83.8}, {"member": "Co(acac)2 + SiH2Cl2 → Co(SiHCl2)(acac) + Hacac (acac is acetylacetonate, C5H7O2) (Co(acac)2 as a quartet) (Co(SiHCl2)(acac) as a quartet)", "ωB97M-V": 145.2, "PW6B95-D3(BJ)": 140.8, "PBE0-D3(BJ)": 125.5, "r²SCAN-D4": 115.1}, {"member": "Co(acac)2 + SiH2Cl2 → Co(acac)Cl + SiH2ClOC(CH3)(CHC(CH3)(O)) (acac is acetylacetonate, C5H7O2) (Co(acac)2 as a quartet) (Co(acac)Cl as a quartet)", "ωB97M-V": 19.5, "PW6B95-D3(BJ)": 17.6, "PBE0-D3(BJ)": 25.0, "r²SCAN-D4": 25.7}, {"member": "Co(acac)2 + SiH2Cl2 → CoH(acac) + SiHCl2OC(CH3)(CHC(CH3)(O)) (acac is acetylacetonate, C5H7O2) (Co(acac)2 as a quartet) (CoH(acac) as a quartet)", "ωB97M-V": 52.8, "PW6B95-D3(BJ)": 48.9, "PBE0-D3(BJ)": 52.1, "r²SCAN-D4": 50.6}, {"member": "Co(acac)2 + SiH2I2 → Co(acac)I + SiH2IOC(CH3)(CHC(CH3)(O)) (acac is acetylacetonate, C5H7O2) (Co(acac)2 as a quartet) (Co(acac)I as a quartet)", "ωB97M-V": 9.3, "PW6B95-D3(BJ)": 3.6, "PBE0-D3(BJ)": 12.0, "r²SCAN-D4": 15.6}, {"member": "Co(acac)2 + SiH4 → Co(SiH3)(acac) + Hacac (acac is acetylacetonate, C5H7O2) (Co(acac)2 as a quartet) (Co(SiH3)(acac) as a quartet)", "ωB97M-V": 160.9, "PW6B95-D3(BJ)": 157.0, "PBE0-D3(BJ)": 138.2, "r²SCAN-D4": 128.7}, {"member": "Co(acac)2 + SiHCl3 → Co(SiCl3)(acac) + Hacac (acac is acetylacetonate, C5H7O2) (Co(acac)2 as a quartet) (Co(SiCl3)(acac) as a quartet)", "ωB97M-V": 134.8, "PW6B95-D3(BJ)": 130.8, "PBE0-D3(BJ)": 116.1, "r²SCAN-D4": 107.0}], "agreement": {"margin": 4.0, "all methods": {"on_each_member's_sign": {"agree": 14, "disagree": 0, "too_close_to_tell": 2}, "on_each_pair's_order": {"agree": 115, "disagree": 1, "too_close_to_tell": 4}}, "PW6B95-D3(BJ) against ωB97M-V": {"on_each_member's_sign": {"agree": 15, "disagree": 0, "too_close_to_tell": 1}, "on_each_pair's_order": {"agree": 116, "disagree": 0, "too_close_to_tell": 4}, "mean_difference": -1.59, "mean_absolute_difference_as_percent_of_the_mean_size": 5.7, "mean_absolute_difference_in_changes_between_members_as_percent_of_their_mean_size": 5.4}, "PBE0-D3(BJ) against ωB97M-V": {"on_each_member's_sign": {"agree": 15, "disagree": 0, "too_close_to_tell": 1}, "on_each_pair's_order": {"agree": 116, "disagree": 1, "too_close_to_tell": 3}, "mean_difference": -3.45, "mean_absolute_difference_as_percent_of_the_mean_size": 13.5, "mean_absolute_difference_in_changes_between_members_as_percent_of_their_mean_size": 14.6}, "r²SCAN-D4 against ωB97M-V": {"on_each_member's_sign": {"agree": 15, "disagree": 0, "too_close_to_tell": 1}, "on_each_pair's_order": {"agree": 116, "disagree": 1, "too_close_to_tell": 3}, "mean_difference": -7.09, "mean_absolute_difference_as_percent_of_the_mean_size": 17.2, "mean_absolute_difference_in_changes_between_members_as_percent_of_their_mean_size": 18.7}}}]}